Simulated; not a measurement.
{"material": "R-3m Bi₂Te₂Se(0001) on P6₃/mmc MoTe₂(0001)", "family": "junctions of semiconductors and insulators", "design": {"substrate": "MoTe2", "film": "Bi2Te2Se", "fit": 1}, "method": "One abrupt interface between two stoichiometric slabs in vacuum, at 0 K, with the film strained to the substrate. Indices are on the axes of each space group's standard setting. Each crystal was relaxed beforehand in r²SCAN+rVV10 in VASP. The learned potential PET-MAD ranked its faces and endings, and with D3 chose the arrangement, and but for magnetic metals and some other magnets set the film's thinning and inner displacements and each slab's far face, which DFT holds as they are. r²SCAN+rVV10 in our DFT code (PAW, 480 eV, dipole correction) relaxed up to 6 Å on each side of the interface, and the same atoms of each slab alone, for up to three pairs of endings. The values are those of the pair with the highest work of separation less the cost of its two cuts, which is the potential's less what the bare slabs gain in DFT. Band edges are those of the unstrained bulk crystals in HSE06, plus any spin–orbit shift, lined up by the atoms' potentials in each slab's middle, and followed to the interface along any field there. The spin–orbit shifts of Bi₂Te₂Se are HSE06's own, on that build. They're how far the whole zone's edges move, against the mean potential, when the coupling is turned on. The spin–orbit shifts of MoTe₂ are from r²SCAN in VASP.", "check_against_measurements": {"summary": "The valence offsets were compared with published measurements on 103 pairs, whatever face was measured, and the conduction offsets on 40, many of them derived from measured gaps. They were 0.91 and 0.93 eV off (root mean square). Half of the valence offsets were within 0.38 eV, but 19 missed by over 1 eV, and the worst by 3.9 eV. Sorted afterwards, those with a face that is said to be made neutral by a partly filled plane, or with a warning of a field, did no better than predicting no change, and those with a gap of over 6 eV were about 1.2 eV off. The work and the dipole are unchecked. About a fifth of the library was added after this comparison: most of its magnets, ordered alloys and semimetals, every crystal of over 24 atoms, and those with Pr, Nd or a noble gas.", "properties": {"valence offset": {"bar": "missed, with a mean error in a change of 0.92 eV, against a bar of 0.35 and 1.76 for predicting no change", "least_change_taken_as_resolved": "0.95 eV"}, "conduction offset": {"bar": "missed, with a mean error in a change of 0.70 eV, against a bar of 0.35 and 1.42 for predicting no change", "least_change_taken_as_resolved": "0.95 eV"}}}, "known_limit": "Our DFT code often warns that a k-mesh, which is shifted off Γ, lacks the crystal's symmetry. For 107 bulk crystals with that warning, the HSE06 gaps were within 0.1 eV of VASP's. Its effect on the slabs is untested.", "warnings": ["Nothing tests how far the two crystals would react in time, or whether this interface could be grown. Other faces, endings or oxygen contents can give very different values."], "caution": "Some of these results are doubtful; see the notes after them.", "substrate": {"formula": "MoTe2", "space_group": "P6_3/mmc", "lattice_lengths_A": [3.546, 3.546, 14.239], "face": "(0001)", "cells_in_the_ending": 1, "outer_planes_before_relaxing": "Te, Mo at 1.8 Å", "on_the_relaxed_bare_face": "each element's outermost atom lies at a depth of 0.0 Å for Te and 1.8 Å for Mo", "hse06_gap_eV": 1.19, "r2scan_rvv10_gap_without_spin_orbit_coupling_eV": 0.9, "spin_orbit_coupling_included": true, "bare_ionisation_energy_eV": 5.14, "bare_electron_affinity_eV": 3.95}, "film": {"formula": "Bi2Te2Se", "space_group": "R-3m", "lattice_lengths_A": [4.306, 4.306, 30.945], "face": "(0001)", "cells_in_the_ending": 1, "outer_planes_before_relaxing": "Te, Bi at 1.8 Å", "on_the_relaxed_bare_face": "each element's outermost atom lies at a depth of 0.0 Å for Te, 1.8 Å for Bi and 3.8 Å for Se", "note": "The lattice lengths are the unstrained crystal's, and the bare levels the strained film's.", "hse06_gap_eV": 0.24, "r2scan_rvv10_gap_without_spin_orbit_coupling_eV": 0.54, "spin_orbit_coupling_included": true, "bare_ionisation_energy_eV": 5.25, "bare_electron_affinity_eV": 5.01}, "fit": "3 cells of Bi₂Te₂Se(0001) on 4 of MoTe₂(0001), with [1-100] along [11-20], in 43.6 Å² and 93 atoms; the film is strained by −4.9% and −4.9% in the plane and +6.4% along its normal", "values": {"valence_offset_eV": -0.09, "conduction_offset_eV": -1.05, "work_of_separation_J_per_m2": 0.28, "shortest_distance_across_A": 3.8, "interface_dipole_eV": 0.03, "alignment": "between types I and II, as the two valence edges are nearly level"}, "standard_errors": {}, "definitions": {"valence_offset_eV": "The film's valence edge less the substrate's.", "conduction_offset_eV": "The film's conduction edge less the substrate's.", "work_of_separation_J_per_m2": "The energy to part the interface into two relaxed slabs, with the film still strained.", "shortest_distance_across_A": "The shortest distance between an atom of the substrate and one of the film.", "interface_dipole_eV": "How far joining raises the film's levels against the substrate's, from where a common vacuum level puts them."}, "search": ["the learned potential PET-MAD, with D3's dispersion, relaxed 32 placings, and has a work of separation of 0.32 J/m² for this one", "MoTe₂ ends, before relaxing and in one cell of its face, in Te, Mo at 1.8 Å", "Bi₂Te₂Se ends, before relaxing and in one cell of its face, in Te, Bi at 1.8 Å"], "other_endings": [], "bonding": "shortest distance across 3.80 Å (Te–Te, the film's atom first); contacts within 1.17 times their covalent radii and 0.7 Å of both atoms' shortest: none", "structure": {"cell_A": [[7.092, 0.0, 0.0], [-3.546, 6.142, 0.0], [0.0, 0.0, 71.68]], "symbols": "Te Mo Te Te Mo Te Te Mo Te Te Mo Te Te Mo Te Te Mo Te Te Mo Te Te Mo Te Te Mo Te Te Mo Te Te Mo Te Te Mo Te Te Mo Te Te Mo Te Te Mo Te Te Mo Te Te Bi Se Bi Te Te Bi Se Bi Te Te Bi Se Bi Te Te Bi Se Bi Te Te Bi Se Bi Te Te Bi Se Bi Te Te Bi Se Bi Te Te Bi Se Bi Te Te Bi Se Bi Te", "substrate_atoms": 48, "positions_from_the_learned_potential_A": [[1.77, 1.02, 6.87], [-0.01, 2.05, 8.65], [1.77, 1.02, 10.45], [0.0, 2.05, 13.93], [1.77, 1.02, 15.72], [0.0, 2.05, 17.52], [1.77, 1.02, 21.05], [0.0, 2.05, 22.84], [1.77, 1.02, 24.64], [0.02, 2.05, 28.11], [1.79, 1.02, 29.91], [0.03, 2.05, 31.69], [-0.0, 4.09, 6.87], [-1.78, 5.12, 8.65], [-0.01, 4.09, 10.45], [-1.77, 5.12, 13.93], [0.0, 4.09, 15.72], [-1.77, 5.12, 17.52], [0.0, 4.09, 21.05], [-1.77, 5.12, 22.84], [0.0, 4.09, 24.64], [-1.77, 5.11, 28.11], [0.01, 4.1, 29.91], [-1.77, 5.11, 31.69], [5.31, 1.02, 6.87], [3.54, 2.05, 8.65], [5.31, 1.02, 10.45], [3.55, 2.05, 13.93], [5.32, 1.02, 15.72], [3.55, 2.05, 17.52], [5.32, 1.02, 21.05], [3.55, 2.05, 22.84], [5.32, 1.02, 24.64], [3.56, 2.05, 28.11], [5.33, 1.03, 29.91], [3.56, 2.05, 31.71], [3.54, 4.09, 6.87], [1.77, 5.12, 8.65], [3.54, 4.09, 10.45], [1.77, 5.12, 13.93], [3.55, 4.09, 15.72], [1.77, 5.12, 17.52], [3.55, 4.09, 21.05], [1.77, 5.12, 22.84], [3.55, 4.09, 24.64], [1.78, 5.13, 28.11], [3.55, 4.09, 29.91], [1.78, 5.13, 31.7], [3.46, 1.87, 64.81], [1.1, 1.87, 62.96], [-1.27, 5.96, 61.01], [-0.08, 3.91, 59.07], [1.1, 1.87, 57.21], [-1.27, 5.96, 53.86], [-0.09, 3.92, 52.0], [1.09, 1.87, 50.05], [-1.27, 5.96, 48.1], [3.46, 5.96, 46.24], [1.09, 1.87, 42.89], [-1.27, 5.96, 41.03], [3.46, 1.87, 39.08], [1.09, 1.87, 37.15], [-1.26, 5.97, 35.29], [-0.08, 3.92, 64.81], [4.65, 3.92, 62.96], [5.83, 1.87, 61.01], [3.46, 5.96, 59.07], [4.64, 3.91, 57.21], [5.82, 1.87, 53.86], [3.46, 5.96, 52.0], [4.64, 3.91, 50.05], [5.83, 1.87, 48.1], [3.46, 1.87, 46.24], [4.64, 3.91, 42.89], [5.82, 1.87, 41.03], [-0.09, 3.91, 39.09], [4.64, 3.91, 37.14], [5.81, 1.86, 35.28], [3.46, 5.97, 64.81], [1.1, 5.97, 62.96], [2.28, 3.92, 61.01], [3.46, 1.87, 59.07], [1.1, 5.96, 57.21], [2.28, 3.91, 53.86], [3.46, 1.87, 52.0], [1.09, 5.96, 50.05], [2.28, 3.91, 48.1], [-0.09, 3.91, 46.24], [1.09, 5.96, 42.89], [2.28, 3.92, 41.03], [3.46, 5.96, 39.09], [1.1, 5.96, 37.15], [2.28, 3.9, 35.28]], "relaxed_positions_A": [[1.77, 1.02, 6.87], [-0.01, 2.05, 8.65], [1.77, 1.02, 10.45], [0.0, 2.05, 13.93], [1.77, 1.02, 15.72], [0.0, 2.05, 17.52], [1.77, 1.02, 21.05], [0.0, 2.05, 22.84], [1.77, 1.02, 24.64], [0.02, 2.05, 28.1], [1.79, 1.02, 29.89], [0.03, 2.05, 31.68], [-0.0, 4.09, 6.87], [-1.78, 5.12, 8.65], [-0.01, 4.09, 10.45], [-1.77, 5.12, 13.93], [0.0, 4.09, 15.72], [-1.77, 5.12, 17.52], [0.0, 4.09, 21.05], [-1.77, 5.12, 22.84], [0.0, 4.09, 24.64], [-1.77, 5.11, 28.1], [0.01, 4.1, 29.89], [-1.77, 5.1, 31.67], [5.31, 1.02, 6.87], [3.54, 2.05, 8.65], [5.31, 1.02, 10.45], [3.55, 2.05, 13.93], [5.32, 1.02, 15.72], [3.55, 2.05, 17.52], [5.32, 1.02, 21.05], [3.55, 2.05, 22.84], [5.32, 1.02, 24.64], [3.55, 2.05, 28.1], [5.33, 1.04, 29.89], [3.55, 2.05, 31.7], [3.54, 4.09, 6.87], [1.77, 5.12, 8.65], [3.54, 4.09, 10.45], [1.77, 5.12, 13.93], [3.55, 4.09, 15.72], [1.77, 5.12, 17.52], [3.55, 4.09, 21.05], [1.77, 5.12, 22.84], [3.55, 4.09, 24.64], [1.78, 5.13, 28.1], [3.54, 4.09, 29.89], [1.78, 5.14, 31.68], [3.47, 1.87, 64.85], [1.1, 1.87, 62.99], [-1.26, 5.96, 61.04], [-0.08, 3.91, 59.1], [1.1, 1.87, 57.24], [-1.27, 5.96, 53.89], [-0.09, 3.91, 52.03], [1.1, 1.86, 50.08], [-1.27, 5.96, 48.13], [3.46, 5.96, 46.27], [1.1, 1.87, 42.92], [-1.27, 5.96, 41.06], [3.46, 1.87, 39.11], [1.1, 1.87, 37.18], [-1.26, 5.97, 35.34], [-0.08, 3.92, 64.85], [4.65, 3.92, 62.99], [5.83, 1.87, 61.04], [3.46, 5.96, 59.1], [4.64, 3.91, 57.24], [5.82, 1.87, 53.89], [3.46, 5.96, 52.03], [4.64, 3.91, 50.08], [5.83, 1.87, 48.13], [3.46, 1.87, 46.27], [4.64, 3.91, 42.92], [5.82, 1.87, 41.06], [-0.09, 3.91, 39.12], [4.64, 3.91, 37.18], [5.82, 1.86, 35.33], [3.47, 5.96, 64.85], [1.1, 5.96, 62.99], [2.28, 3.91, 61.04], [3.46, 1.87, 59.1], [1.1, 5.96, 57.24], [2.28, 3.91, 53.89], [3.46, 1.87, 52.03], [1.1, 5.96, 50.08], [2.28, 3.91, 48.13], [-0.08, 3.91, 46.27], [1.1, 5.96, 42.92], [2.28, 3.91, 41.06], [3.46, 5.96, 39.12], [1.1, 5.96, 37.18], [2.28, 3.91, 35.33]], "largest_force_eV_per_A": 0.019}, "notes_on_the_results": {"warnings": ["Spin–orbit coupling may close or invert Bi₂Te₂Se's gap, so its edges may be out by a few tenths of an eV.", "The comparison with measurements had no search of the whole zone, and took every spin–orbit shift from r²SCAN, so it doesn't test how the edges of Bi₂Te₂Se are found here."]}, "run_times": ["structure search with the learned potential PET-MAD and D3 (93 atoms): 98 s on 16 vCPUs (Intel Xeon).", "r²SCAN+rVV10 potentials and edges of a bulk crystal in our DFT code, 2 runs (5 to 6 atoms): 4 to 8 s each on 16 vCPUs (AMD EPYC).", "HSE06 band edges of a bulk crystal in our DFT code, 2 runs (5 to 6 atoms): 10 to 31 s each on 16 vCPUs (AMD EPYC, Intel Xeon).", "r²SCAN+rVV10 relaxation of a slab in our DFT code, 3 runs (45 to 93 atoms): 35 to 359 s each on 16 vCPUs (AMD EPYC).", "r²SCAN+rVV10 single point of a slab in our DFT code, 3 runs (45 to 93 atoms): 30 to 133 s each on 16 vCPUs (AMD EPYC).", "HSE06 band edges of MoTe₂, at listed points and over the zone, in our DFT code (6 atoms): 16 s on 16 vCPUs (AMD EPYC).", "HSE06 band edges of Bi₂Te₂Se, at listed points and over the zone, in our DFT code (5 atoms): 17 s on 16 vCPUs (Intel Xeon).", "HSE06 band edges of Bi₂Te₂Se over the zone, without and with spin–orbit coupling, each started from r²SCAN, in our DFT code (5 atoms): 172 s on 16 vCPUs (Intel Xeon)."]}